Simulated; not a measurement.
{"series": "Ordered monolayers: R = octadecyl; bare Ag(111); 3.97 molecules per nm²", "what_changes": "the head", "about": "These values are gathered from the members' own records, and the series may have further members that aren't given here. A pair of members is compared in the methods that have both. The methods disagree on it if two put it in opposite orders, each by more than any stated margin, and it's otherwise too close to tell if one is within that margin. Signs are counted likewise. A percentage is null where the mean size is within the margin. Agreement between methods doesn't show that they're right.", "quantities": [{"quantity": "the energy of the equation, per molecule, in eV", "methods_and_checks": ["Plane-wave PAW DFT in VASP 6.6.1, at 0 K with no vibrations. rev-vdW-DF2 relaxed the structures, and r²SCAN+rVV10, optB88-vdW and BEEF-vdW are single points on those. These calculations missed our marks against measured monolayers, as their changes of work function are off by 69 to 87%, mostly too negative, and their energies are unchecked. A second, harder search of 55 random layers found a packing over 0.1 eV lower for 3 of them, by up to 0.3 eV (16%). It moved their changes of work function, which depend strongly on the packing, by about 0.14 eV (12%) on average, and by up to 1.6 eV."], "members": [{"member": "R–COOH → RCOO* + ½ H₂", "rev-vdW-DF2": -1.68, "r²SCAN+rVV10": -1.94, "optB88-vdW": -2.44, "BEEF-vdW": -0.93}, {"member": "R–C≡CH → RCC* + ½ H₂", "rev-vdW-DF2": -1.5, "r²SCAN+rVV10": -1.7, "optB88-vdW": -2.12, "BEEF-vdW": -0.75}, {"member": "R–NH₂ → RNH₂*", "note": "Not every molecule has a bond to the face, going by distances.", "rev-vdW-DF2": -1.91, "r²SCAN+rVV10": -2.05, "optB88-vdW": -2.58, "BEEF-vdW": -1.24}, {"member": "R–PO(OH)₂ → RPO₃* + H₂", "note": "This layer is overcrowded: in rev-vdW-DF2 that of 3.47 per nm², at -1.29 eV a molecule, is lower even per area.", "rev-vdW-DF2": -1.1, "r²SCAN+rVV10": -1.44, "optB88-vdW": -1.9, "BEEF-vdW": -0.52}, {"member": "R–PO(OH)₂ → RPO₃H* + ½ H₂", "rev-vdW-DF2": -2.52, "r²SCAN+rVV10": -2.85, "optB88-vdW": -3.31, "BEEF-vdW": -1.76}, {"member": "R–SH → RS* + ½ H₂", "rev-vdW-DF2": -2.15, "r²SCAN+rVV10": -2.36, "optB88-vdW": -2.78, "BEEF-vdW": -1.36}, {"member": "R–SO₃H → RSO₃* + ½ H₂", "rev-vdW-DF2": -2.17, "r²SCAN+rVV10": -2.52, "optB88-vdW": -2.94, "BEEF-vdW": -1.54}], "agreement": {"margin": 0.1, "all methods": {"on_each_member's_sign": {"agree": 7, "disagree": 0}, "on_each_pair's_order": {"agree": 20, "disagree": 0, "too_close_to_tell": 1}}, "r²SCAN+rVV10 against rev-vdW-DF2": {"on_each_member's_sign": {"agree": 7, "disagree": 0}, "on_each_pair's_order": {"agree": 20, "disagree": 0, "too_close_to_tell": 1}, "mean_difference": -0.261, "mean_absolute_difference_as_percent_of_the_mean_size": 14.0, "mean_absolute_difference_in_changes_between_members_as_percent_of_their_mean_size": 17.0}, "optB88-vdW against rev-vdW-DF2": {"on_each_member's_sign": {"agree": 7, "disagree": 0}, "on_each_pair's_order": {"agree": 20, "disagree": 0, "too_close_to_tell": 1}, "mean_difference": -0.72, "mean_absolute_difference_as_percent_of_the_mean_size": 38.7, "mean_absolute_difference_in_changes_between_members_as_percent_of_their_mean_size": 15.8}, "BEEF-vdW against rev-vdW-DF2": {"on_each_member's_sign": {"agree": 7, "disagree": 0}, "on_each_pair's_order": {"agree": 20, "disagree": 0, "too_close_to_tell": 1}, "mean_difference": 0.704, "mean_absolute_difference_as_percent_of_the_mean_size": 37.8, "mean_absolute_difference_in_changes_between_members_as_percent_of_their_mean_size": 16.0}}}, {"quantity": "the change of work function, in eV", "methods_and_checks": ["Plane-wave PAW DFT in VASP 6.6.1, at 0 K with no vibrations. rev-vdW-DF2 relaxed the structures, and r²SCAN+rVV10, optB88-vdW and BEEF-vdW are single points on those. These calculations missed our marks against measured monolayers, as their changes of work function are off by 69 to 87%, mostly too negative, and their energies are unchecked. A second, harder search of 55 random layers found a packing over 0.1 eV lower for 3 of them, by up to 0.3 eV (16%). It moved their changes of work function, which depend strongly on the packing, by about 0.14 eV (12%) on average, and by up to 1.6 eV."], "members": [{"member": "R–COOH → RCOO* + ½ H₂", "rev-vdW-DF2": -0.19, "r²SCAN+rVV10": -0.11, "optB88-vdW": -0.17, "BEEF-vdW": 0.03}, {"member": "R–C≡CH → RCC* + ½ H₂", "rev-vdW-DF2": -1.36, "r²SCAN+rVV10": -1.35, "optB88-vdW": -1.32, "BEEF-vdW": -1.19}, {"member": "R–NH₂ → RNH₂*", "note": "Not every molecule has a bond to the face, going by distances.", "rev-vdW-DF2": -1.56, "r²SCAN+rVV10": -1.56, "optB88-vdW": -1.55, "BEEF-vdW": -1.48}, {"member": "R–PO(OH)₂ → RPO₃* + H₂", "note": "This layer is overcrowded: in rev-vdW-DF2 that of 3.47 per nm², at -1.29 eV a molecule, is lower even per area.", "rev-vdW-DF2": 0.38, "r²SCAN+rVV10": 0.61, "optB88-vdW": 0.45, "BEEF-vdW": 0.69}, {"member": "R–PO(OH)₂ → RPO₃H* + ½ H₂", "rev-vdW-DF2": -0.61, "r²SCAN+rVV10": -0.56, "optB88-vdW": -0.57, "BEEF-vdW": -0.41}, {"member": "R–SH → RS* + ½ H₂", "rev-vdW-DF2": -0.77, "r²SCAN+rVV10": -0.7, "optB88-vdW": -0.73, "BEEF-vdW": -0.56}, {"member": "R–SO₃H → RSO₃* + ½ H₂", "rev-vdW-DF2": -1.04, "r²SCAN+rVV10": -0.99, "optB88-vdW": -1.0, "BEEF-vdW": -0.8}], "agreement": {"margin": 0.3, "all methods": {"on_each_member's_sign": {"agree": 6, "disagree": 0, "too_close_to_tell": 1}, "on_each_pair's_order": {"agree": 18, "disagree": 0, "too_close_to_tell": 3}}, "r²SCAN+rVV10 against rev-vdW-DF2": {"on_each_member's_sign": {"agree": 6, "disagree": 0, "too_close_to_tell": 1}, "on_each_pair's_order": {"agree": 18, "disagree": 0, "too_close_to_tell": 3}, "mean_difference": 0.07, "mean_absolute_difference_as_percent_of_the_mean_size": 8.3, "mean_absolute_difference_in_changes_between_members_as_percent_of_their_mean_size": 9.9}, "optB88-vdW against rev-vdW-DF2": {"on_each_member's_sign": {"agree": 6, "disagree": 0, "too_close_to_tell": 1}, "on_each_pair's_order": {"agree": 18, "disagree": 0, "too_close_to_tell": 3}, "mean_difference": 0.0371, "mean_absolute_difference_as_percent_of_the_mean_size": 4.4, "mean_absolute_difference_in_changes_between_members_as_percent_of_their_mean_size": 2.6}, "BEEF-vdW against rev-vdW-DF2": {"on_each_member's_sign": {"agree": 6, "disagree": 0, "too_close_to_tell": 1}, "on_each_pair's_order": {"agree": 18, "disagree": 0, "too_close_to_tell": 3}, "mean_difference": 0.204, "mean_absolute_difference_as_percent_of_the_mean_size": 24.2, "mean_absolute_difference_in_changes_between_members_as_percent_of_their_mean_size": 9.9}}}]}